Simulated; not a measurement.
{"material": "Pnma Sr₃SiO(010) on I4/mcm Ba₃SiO₅(001)", "family": "junctions of semiconductors and insulators", "design": {"substrate": "Ba3SiO5", "film": "Sr3SiO", "fit": 1}, "method": "One abrupt interface between two stoichiometric slabs in vacuum, at 0 K, with the film strained to the substrate. Indices are on the axes of each space group's standard setting. Each crystal was relaxed beforehand in r²SCAN+rVV10 in VASP. The learned potential PET-MAD ranked its faces and endings, and with D3 chose the arrangement, and but for magnetic metals and some other magnets set the film's thinning and inner displacements and each slab's far face, which DFT holds as they are. r²SCAN+rVV10 in our DFT code (PAW, 480 eV, dipole correction) relaxed up to 6 Å on each side of the interface, and the same atoms of each slab alone, for up to three pairs of endings. The values are those of the pair with the highest work of separation less the cost of its two cuts, which is the potential's less what the bare slabs gain in DFT. Band edges are those of the unstrained bulk crystals in HSE06, plus any spin–orbit shift from r²SCAN in VASP, lined up by the atoms' potentials in each slab's middle, and followed to the interface along any field there.", "check_against_measurements": {"summary": "The valence offsets were compared with published measurements on 103 pairs, whatever face was measured, and the conduction offsets on 40, many of them derived from measured gaps. They were 0.91 and 0.93 eV off (root mean square). Half of the valence offsets were within 0.38 eV, but 19 missed by over 1 eV, and the worst by 3.9 eV. Sorted afterwards, those with a face that is said to be made neutral by a partly filled plane, or with a warning of a field, did no better than predicting no change, and those with a gap of over 6 eV were about 1.2 eV off. The work and the dipole are unchecked. About a fifth of the library was added after this comparison: most of its magnets, ordered alloys and semimetals, every crystal of over 24 atoms, and those with Pr, Nd or a noble gas.", "properties": {"valence offset": {"bar": "missed, with a mean error in a change of 0.92 eV, against a bar of 0.35 and 1.76 for predicting no change", "least_change_taken_as_resolved": "0.95 eV"}, "conduction offset": {"bar": "missed, with a mean error in a change of 0.70 eV, against a bar of 0.35 and 1.42 for predicting no change", "least_change_taken_as_resolved": "0.95 eV"}}}, "known_limit": "Our DFT code often warns that a k-mesh, which is shifted off Γ, lacks the crystal's symmetry. For 107 bulk crystals with that warning, the HSE06 gaps were within 0.1 eV of VASP's. Its effect on the slabs is untested.", "warnings": ["Nothing tests how far the two crystals would react in time, or whether this interface could be grown. Other faces, endings or oxygen contents can give very different values."], "caution": "Some of these results are doubtful; see the notes after them.", "substrate": {"formula": "Ba3SiO5", "space_group": "I4/mcm", "lattice_lengths_A": [7.252, 7.252, 11.241], "face": "(001)", "cells_in_the_ending": 1, "outer_planes_before_relaxing": "Ba₂O, O₄ at 1.8 Å, Ba₂Si₂ at 2.8 Å (the cut goes through a plane of Ba₄O₂, and leaves it partly filled, with Ba₂O)", "on_the_relaxed_bare_face": "each element's outermost atom lies at a depth of 0.0 Å for O, 0.1 Å for Ba and 2.6 Å for Si", "hse06_gap_eV": 4.94, "r2scan_rvv10_gap_without_spin_orbit_coupling_eV": 3.93, "spin_orbit_coupling_included": true, "bare_ionisation_energy_eV": 2.91, "bare_electron_affinity_eV": -2.03}, "film": {"formula": "Sr3SiO", "space_group": "Pnma", "lattice_lengths_A": [7.107, 10.057, 7.12], "face": "(010)", "cells_in_the_ending": 1, "outer_planes_before_relaxing": "Sr₂O, Sr₂Si₂ at 2.5 Å (the cut goes through a plane of Sr₄O₂, and leaves it partly filled, with Sr₂O)", "on_the_relaxed_bare_face": "each element's outermost atom lies at a depth of 0.0 Å for O, 0.2 Å for Sr and 2.3 Å for Si", "note": "The lattice lengths are the unstrained crystal's, and the bare levels the strained film's.", "hse06_gap_eV": 0.68, "r2scan_rvv10_gap_without_spin_orbit_coupling_eV": 0.47, "spin_orbit_coupling_included": true, "bare_ionisation_energy_eV": 2.33, "bare_electron_affinity_eV": 1.65}, "fit": "1 cell of Sr₃SiO(010) on 1 of Ba₃SiO₅(001), with [001] along [100], in 52.6 Å² and 122 atoms; the film is strained by +2.0% and +1.8% in the plane and −0.9% along its normal", "values": {"valence_offset_eV": 3.52, "conduction_offset_eV": -0.74, "work_of_separation_J_per_m2": 2.39, "shortest_distance_across_A": 2.49, "interface_dipole_eV": 2.94, "alignment": "straddling (type I), with the lower conduction edge in Sr₃SiO and the higher valence edge in Sr₃SiO"}, "standard_errors": {"valence_offset_eV": 0.14, "conduction_offset_eV": 0.14, "interface_dipole_eV": 0.14}, "definitions": {"valence_offset_eV": "The film's valence edge less the substrate's.", "conduction_offset_eV": "The film's conduction edge less the substrate's.", "work_of_separation_J_per_m2": "The energy to part the interface into two relaxed slabs, with the film still strained.", "shortest_distance_across_A": "The shortest distance between an atom of the substrate and one of the film.", "interface_dipole_eV": "How far joining raises the film's levels against the substrate's, from where a common vacuum level puts them.", "standard_errors": "Rough allowances for tied endings, a field in a slab, charge in r²SCAN's bands or a semimetal's gap on the k-mesh. They aren't statistical, and leave out the method's own error."}, "search": ["the learned potential PET-MAD, with D3's dispersion, relaxed 32 placings, and has a work of separation of 2.28 J/m² for this one", "Ba₃SiO₅ ends, before relaxing and in one cell of its face, in Ba₂O, O₄ at 1.8 Å, Ba₂Si₂ at 2.8 Å (the cut goes through a plane of Ba₄O₂, and leaves it partly filled, with Ba₂O)", "Sr₃SiO ends, before relaxing and in one cell of its face, in Sr₂O, Sr₂Si₂ at 2.5 Å (the cut goes through a plane of Sr₄O₂, and leaves it partly filled, with Sr₂O)"], "other_endings": [], "bonding": "shortest distance across 2.49 Å (Sr–O, the film's atom first); contacts within 1.17 times their covalent radii and 0.7 Å of both atoms' shortest: Sr–O 17.1 per nm² at 2.49–2.93 Å, O–Ba 5.7 per nm² at 2.67–2.81 Å, Si–Ba 3.8 per nm² at 3.33 Å", "structure": {"cell_A": [[7.252, 0.0, 0.0], [0.0, 7.252, 0.0], [0.0, 0.0, 60.48]], "symbols": "Ba Ba O O O O O Ba Ba Si Si O O O O Ba Ba Ba Ba O O O O O O Ba Ba Si Si O O O O Ba Ba Ba Ba O O O O O O Ba Ba Si Si O O O O Ba Ba Ba Ba O O O O O O Ba Ba Si Si O O O O Ba Ba O O Sr Sr Sr Sr Si Si Sr Sr O O Sr Sr Sr Sr Si Si Sr Sr O O Sr Sr Sr Sr Si Si Sr Sr O O Sr Sr Sr Sr Si Si Sr Sr O O Sr Sr Sr Sr Si Si Sr Sr O", "substrate_atoms": 72, "positions_from_the_learned_potential_A": [[6.09, 1.93, 6.81], [1.16, 5.32, 6.8], [7.24, 7.24, 6.74], [4.51, 1.06, 8.51], [6.27, 4.45, 8.4], [2.74, 6.19, 8.5], [0.99, 2.77, 8.42], [0.0, 0.0, 9.53], [3.63, 3.63, 9.48], [0.0, 3.62, 9.4], [3.63, 7.25, 9.38], [6.38, 2.66, 10.41], [4.6, 6.38, 10.41], [0.88, 4.6, 10.4], [2.65, 0.86, 10.41], [2.31, 5.93, 12.22], [4.94, 1.32, 12.22], [1.32, 2.31, 12.22], [5.93, 4.94, 12.22], [3.63, 3.63, 12.22], [0.0, 0.0, 12.22], [0.93, 4.55, 14.04], [2.7, 0.93, 14.04], [6.32, 2.7, 14.04], [4.55, 6.32, 14.04], [3.63, 3.63, 15.03], [0.0, 0.0, 15.03], [3.63, 0.0, 15.03], [0.0, 3.63, 15.03], [2.7, 6.32, 16.01], [0.93, 2.7, 16.01], [4.55, 0.93, 16.01], [6.32, 4.55, 16.01], [5.93, 2.31, 17.84], [1.32, 4.94, 17.84], [4.94, 5.93, 17.84], [2.31, 1.32, 17.84], [0.0, 0.0, 17.84], [3.63, 3.63, 17.84], [4.55, 0.93, 19.66], [6.32, 4.55, 19.66], [2.7, 6.32, 19.66], [0.93, 2.7, 19.66], [0.0, 0.0, 20.65], [3.63, 3.63, 20.65], [0.0, 3.63, 20.65], [3.63, 0.0, 20.65], [6.32, 2.7, 21.63], [4.55, 6.32, 21.63], [0.93, 4.55, 21.63], [2.7, 0.93, 21.63], [2.32, 5.93, 23.4], [4.94, 1.32, 23.44], [1.31, 2.31, 23.4], [5.94, 4.94, 23.45], [3.64, 3.62, 23.51], [7.23, 7.25, 23.52], [0.98, 4.53, 25.25], [2.66, 0.9, 25.24], [6.32, 2.71, 25.41], [4.53, 6.3, 25.41], [3.59, 3.62, 26.19], [0.03, 0.0, 26.2], [3.55, 0.02, 26.29], [0.08, 3.65, 26.29], [2.58, 6.4, 27.3], [1.03, 2.74, 27.28], [4.39, 0.99, 27.3], [6.51, 4.63, 27.32], [4.96, 5.95, 28.95], [5.92, 2.32, 28.96], [3.54, 3.69, 29.1], [0.35, 0.21, 53.74], [1.85, 5.89, 53.51], [1.36, 2.14, 53.59], [4.25, 3.61, 51.51], [6.44, 7.24, 51.74], [3.41, 0.48, 51.48], [0.08, 4.03, 51.43], [1.55, 2.14, 49.38], [1.99, 5.81, 49.4], [3.68, 3.77, 49.06], [7.18, 0.14, 49.0], [5.67, 5.36, 48.7], [5.22, 1.71, 48.7], [3.19, 3.82, 46.54], [0.42, 0.19, 46.54], [3.64, 7.22, 46.54], [7.23, 3.6, 46.54], [5.23, 1.74, 44.35], [5.63, 5.37, 44.35], [7.24, 0.13, 44.05], [3.61, 3.76, 44.05], [2.0, 5.77, 43.76], [1.6, 2.14, 43.76], [4.04, 3.69, 41.56], [6.81, 0.07, 41.56], [3.6, 0.29, 41.56], [7.24, 3.91, 41.56], [1.6, 2.14, 39.36], [2.0, 5.77, 39.37], [3.62, 3.76, 39.07], [7.24, 0.13, 39.07], [5.63, 5.37, 38.78], [5.23, 1.74, 38.77], [3.19, 3.82, 36.58], [0.42, 0.19, 36.58], [3.64, 7.22, 36.58], [7.23, 3.6, 36.58], [5.21, 1.72, 34.29], [5.65, 5.34, 34.28], [0.03, 0.13, 34.11], [3.59, 3.76, 34.11], [2.06, 5.81, 33.83], [1.56, 2.19, 33.84], [3.79, 3.65, 31.55], [7.08, 0.04, 31.56], [3.67, 0.26, 31.68], [7.2, 3.89, 31.69], [2.27, 1.41, 28.97], [1.36, 5.04, 28.98], [0.08, 0.07, 29.11]], "relaxed_positions_A": [[6.09, 1.93, 6.81], [1.16, 5.32, 6.8], [7.24, 7.24, 6.74], [4.51, 1.06, 8.51], [6.27, 4.45, 8.4], [2.74, 6.19, 8.5], [0.99, 2.77, 8.42], [0.0, 0.0, 9.53], [3.63, 3.63, 9.48], [0.0, 3.62, 9.4], [3.63, 7.25, 9.38], [6.38, 2.66, 10.41], [4.6, 6.38, 10.41], [0.88, 4.6, 10.4], [2.65, 0.86, 10.41], [2.31, 5.93, 12.22], [4.94, 1.32, 12.22], [1.32, 2.31, 12.22], [5.93, 4.94, 12.22], [3.63, 3.63, 12.22], [0.0, 0.0, 12.22], [0.93, 4.55, 14.04], [2.7, 0.93, 14.04], [6.32, 2.7, 14.04], [4.55, 6.32, 14.04], [3.63, 3.63, 15.03], [0.0, 0.0, 15.03], [3.63, 0.0, 15.03], [0.0, 3.63, 15.03], [2.7, 6.32, 16.01], [0.93, 2.7, 16.01], [4.55, 0.93, 16.01], [6.32, 4.55, 16.01], [5.93, 2.31, 17.84], [1.32, 4.94, 17.84], [4.94, 5.93, 17.84], [2.31, 1.32, 17.84], [0.0, 0.0, 17.84], [3.63, 3.63, 17.84], [4.55, 0.93, 19.66], [6.32, 4.55, 19.66], [2.7, 6.32, 19.66], [0.93, 2.7, 19.66], [0.0, 0.0, 20.65], [3.63, 3.63, 20.65], [0.0, 3.63, 20.65], [3.63, 0.0, 20.65], [6.32, 2.7, 21.63], [4.55, 6.32, 21.63], [0.93, 4.55, 21.63], [2.7, 0.93, 21.63], [2.32, 5.94, 23.43], [4.94, 1.32, 23.47], [1.31, 2.31, 23.43], [5.93, 4.95, 23.47], [3.64, 3.62, 23.47], [7.23, 7.25, 23.48], [0.98, 4.52, 25.23], [2.65, 0.89, 25.23], [6.33, 2.71, 25.37], [4.54, 6.32, 25.38], [3.59, 3.63, 26.25], [0.03, 0.0, 26.25], [3.55, 0.02, 26.28], [0.08, 3.64, 26.28], [2.59, 6.37, 27.26], [1.03, 2.73, 27.26], [4.39, 1.0, 27.28], [6.5, 4.63, 27.29], [4.96, 5.95, 28.98], [5.92, 2.33, 28.98], [3.54, 3.69, 29.06], [0.35, 0.19, 53.7], [1.86, 5.87, 53.48], [1.36, 2.11, 53.55], [4.26, 3.59, 51.48], [6.45, 7.22, 51.71], [3.41, 0.46, 51.44], [0.09, 4.01, 51.4], [1.56, 2.12, 49.35], [2.0, 5.78, 49.36], [3.69, 3.75, 49.03], [7.18, 0.12, 48.97], [5.67, 5.34, 48.67], [5.22, 1.69, 48.67], [3.2, 3.8, 46.51], [0.42, 0.17, 46.51], [3.64, 7.2, 46.51], [7.24, 3.58, 46.51], [5.24, 1.72, 44.32], [5.64, 5.35, 44.31], [7.25, 0.11, 44.02], [3.62, 3.73, 44.02], [2.01, 5.75, 43.73], [1.6, 2.12, 43.73], [4.04, 3.67, 41.53], [6.82, 0.05, 41.53], [3.6, 0.27, 41.53], [7.25, 3.89, 41.53], [1.6, 2.12, 39.33], [2.01, 5.75, 39.33], [3.62, 3.73, 39.04], [7.25, 0.11, 39.04], [5.63, 5.35, 38.75], [5.24, 1.72, 38.74], [3.2, 3.8, 36.55], [0.42, 0.17, 36.55], [3.64, 7.2, 36.55], [7.24, 3.58, 36.55], [5.22, 1.7, 34.26], [5.66, 5.33, 34.26], [0.03, 0.11, 34.06], [3.59, 3.73, 34.06], [2.06, 5.78, 33.85], [1.56, 2.16, 33.86], [3.74, 3.66, 31.55], [7.14, 0.04, 31.55], [3.66, 0.2, 31.65], [7.22, 3.83, 31.65], [2.26, 1.43, 28.99], [1.37, 5.06, 28.99], [0.09, 0.07, 29.06]], "largest_force_eV_per_A": 0.046}, "notes_on_the_results": {"warnings": ["The slab of Ba₃SiO₅ carries a field, by which its levels are put 0.95 eV lower at the interface than in its middle. The values are less sure for that.", "Alone, the slab of Ba₃SiO₅ has states deep in its gap, as a face that isn't fully reconstructed does. Its bare levels, the dipole and the work may therefore be far from a real surface's, and so may the line-up where the crystals hardly bond.", "Sr₃SiO's bare levels, and so the dipole, are those of its partly filled plane, and may be far from a real surface's. So may the line-up, where the crystals hardly bond.", "The joined cell has next to no gap in r²SCAN, so the offsets depend on how the states there are filled.", "The joined cell has rearranged, moving an atom of Ba in Ba₃SiO₅ by 3.8 Å, and another search could end elsewhere."]}, "run_times": ["structure search with the learned potential PET-MAD and D3 (122 atoms): 299 s on 16 vCPUs (AMD EPYC).", "r²SCAN+rVV10 potentials and edges of a bulk crystal in our DFT code, 2 runs (18 to 20 atoms): 8 to 9 s each on 16 vCPUs (AMD EPYC).", "HSE06 band edges of a bulk crystal in our DFT code (18 atoms): 22 s on 16 vCPUs (Intel Xeon).", "HSE06 band edges of a bulk crystal in our DFT code (20 atoms): 11 s on 60 vCPUs (AMD EPYC).", "r²SCAN+rVV10 relaxation of a slab in our DFT code (122 atoms): 2,041 s on 16 vCPUs (Intel Xeon).", "r²SCAN+rVV10 single point of a slab in our DFT code (122 atoms): 1,210 s on 16 vCPUs (Intel Xeon).", "r²SCAN+rVV10 relaxation of a slab in our DFT code, 2 runs (50 to 72 atoms): 74 to 86 s each on 16 vCPUs (Intel Xeon).", "r²SCAN+rVV10 single point of a slab in our DFT code, 2 runs (50 to 72 atoms): 66 to 85 s each on 16 vCPUs (Intel Xeon)."]}